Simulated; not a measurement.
{"reaction": "MoCl5 + Si(NH2)4 → Mo(NH2)Cl4 + SiCl(NH2)3", "site": "Si(NH2)4 stands for an amino group. The surface is silicon nitride.", "what": "Exchange. It breaks Mo–Cl and Si–N, and makes Mo–N and Si–Cl.", "about": "In area-selective deposition, unwanted growth often starts at a few sites or flaws of the surface that should stay bare. This is one first reaction at such a site, of a precursor, a fragment of one, an inhibitor, a co-reactant or a by-product. The second reactant is a small molecule that stands for one site of a surface, and its other groups only cap the bonds that would go on into the solid. It's free in the gas, so it lacks the solid's stiffness, crowding and neighbouring sites, and a cap that bends round and binds can set a value or a trend. Each molecule is taken as a monomer, though some dimerise, as many of Al's do. The entropies and rates are those of two free molecules, so they don't give a chance of sticking to a surface. The reaction was listed by rule, so the same pair may react faster in another way, and its molecules may never have been made. A complex may be held by a cap, and needn't be the lowest. Formulas show which atoms were joined at the start, and no multiple bonds.", "method": {"program": "PySCF 2.15.1, in Gaussian basis sets with density fitting. Elements beyond Kr have scalar-relativistic core potentials, and lighter ones no relativity.", "search": "The learned potential OrbMol-v2 searched each molecule's shapes, conformers and spins. It sought the path from random guesses with the bonds half made, and by drawing the free molecules together, and followed each saddle down on both sides. Isomers of one complex are taken to interconvert freely.", "structures": "The lowest few forms of each molecule and the lowest path's saddles were relaxed in ωB97X-D3(BJ), in def2-TZVP with def2-SVP on C and H. So were that path's intermediates, and the reactants' complex and the deepest one where the potential binds them by over 34 kJ/mol, in one whole spin. That functional also gave the harmonic vibrations (by finite differences), the dipoles, the Mayer bond orders and the Hirshfeld charges, whose free atoms are spherical, spin-restricted Hartree–Fock ones.", "energies": "Single points on those structures in def2-TZVPD, with no counterpoise correction. ωB97M-V is the main method, and each molecule has the spin that is lowest in it. Open shells are unrestricted, and so is a singlet saddle, pair's complex or molecule with a partly filled d shell, where ωB97X-D3(BJ) finds that lower. Those states were tested for stability only in that functional, from which the others start. The d⁰ molecules of Cr, Ru and Os were tested too, unless a doubt says otherwise, but are taken as open shells only where all four functionals prefer that by 8 kJ/mol or more, since exact exchange favours it. Other singlet molecules are restricted and untested. r²SCAN has no exact exchange, and usually puts barriers too low. Spin–orbit coupling is left out, but for the levels of free O, OH and halogen atoms, which are from separate first-order PBE0 runs in our DFT code.", "CCSD(T)": "On restricted Hartree–Fock orbitals with a frozen core, in def2-TZVPP, plus MP2's change on going to def2-QZVPP. It isn't extrapolated to a complete basis. Transition metals' outer s and p shells, and the d shells of Ga to Br and In to I, are correlated in these valence bases with no counterpoise correction, which overbinds their saddles and complexes (by up to 26 kJ/mol, or 39%, in a few tests in MP2).", "thermal_terms": "Ideal gases at 1 bar, of rigid rotors with unscaled harmonic vibrations, each in one conformer. The entropy of modes under about 100 cm⁻¹ is damped by Grimme's formula. All the methods share these terms.", "rates": "Transition-state theory from the free reactants over each saddle, with Eckart's tunnelling. That is in series with their meeting, as hard spheres 5 Å across, and with the products' parting, by detailed balance with such a meeting (or for a single product, with its falling apart at kT/h). They're forward rates, in the limit of high pressure, with any complex in a steady state. An error of 10 kJ/mol changes one eightfold at 300 °C. The shared entropies' error can be tenfold too, and isn't in the spread."}, "known_errors": ["Against measurements on small molecules, ωB97M-V missed three of our five marks. Its reaction enthalpies are off by 7 kJ/mol on average (8%) in 27 cases with no transition metal, which passed, and by 20 (24%) in 14 with one, which missed. Its 16 rates of abstraction are off threefold on average, which passed. Its 12 other rates are off twentyfold, and their changes between like cases by 106%, which missed. The worst are its only two of transition metals: Ti(NMe2)4 with NH3 is ten million times too slow, for no known reason, and Fe(CO)4 with H2, which changes spin, 20,000 times too fast. Its 20 activation energies are off by 7 kJ/mol (42%), which missed. In that order CCSD(T), which lacks that Ti case, is off by 6%, 16%, elevenfold, eightfold and 21%. Four more cases have no calculated rate. Nearly all the rates are of silanes and germanes, and none is of Mo, W, Ru, Rh or Ir, nor of an exchange between centres, a silylation, an addition to an oxo or a transfer of O.", "In 47 random cases with a rate, most of them small, a separate search from other random starts gave one over ten times higher in 1 (2%), by 300,000 times, and over ten times lower in 2.", "DFT refines only the potential's lowest saddle for a stage, unless that fails. ", "No site's model was checked against a measurement on a surface. So a small difference between two sites may be chance."], "molecules": {"MoCl5": {"spin": "doublet", "reacting_bonds": ["Mo–Cl 2.28 Å, order 1.13"], "charges_e": ["Mo +0.65"], "dipole_D": 1.23, "symmetry_number": 2}, "Si(NH2)4": {"spin": "singlet", "reacting_bonds": ["Si–N 1.72 Å, order 1.18"], "charges_e": ["Si +0.46"], "dipole_D": 0.01, "symmetry_number": 4}, "Mo(NH2)Cl4": {"spin": "doublet", "reacting_bonds": ["Mo–N 1.86 Å, order 1.41"], "charges_e": ["Mo +0.70"], "dipole_D": 2.64, "symmetry_number": 2}, "SiCl(NH2)3": {"spin": "singlet", "reacting_bonds": ["Si–Cl 2.07 Å, order 1.10"], "charges_e": ["Si +0.44"], "dipole_D": 2.49, "symmetry_number": 1}}, "reaction_enthalpy_at_298_K_kJ_mol": {"ωB97M-V": -68.7, "PW6B95-D3(BJ)": -61.5, "PBE0-D3(BJ)": -65.0, "r²SCAN-D4": -62.4, "CCSD(T)": -64.5, "range": "7.2 kJ/mol, 11% of their mean size", "signs": "agree"}, "of_which_zero_point_kJ_mol": 0.0, "reaction_entropy_at_298_K_J_mol_K": 14.3, "ωB97M-V_reaction_free_energy_at_1_bar_kJ_mol": {"100 °C": -74.1, "200 °C": -75.5, "300 °C": -77.0, "400 °C": -78.4}, "paths": [{"whole_spin": "doublet", "tries": 224, "path": "The lowest found. A lower one may exist.", "stages": [{"imaginary_mode_cm-1": "170i", "enthalpy_over_the_free_reactants_at_298_K_kJ_mol": {"ωB97M-V": -7.1, "PW6B95-D3(BJ)": -7.4, "PBE0-D3(BJ)": -7.0, "r²SCAN-D4": 1.0, "range": "8.4 kJ/mol, of values near zero", "signs": "too near zero to tell"}, "of_which_zero_point_kJ_mol": 7.7, "entropy_at_298_K_J_mol_K": -196.5, "parting": ["Mo–Cl 2.56 Å, order 0.57", "Si–N 2.27 Å, order 0.37"], "forming": ["Mo–N 2.03 Å, order 0.88", "Si–Cl 2.21 Å, order 0.72"], "charge_on_the_first_reactants_atoms_e": -0.05, "spin_on_them": 1.0, "structure_Å": "Mo 0.00 0.00 0.00; Cl 1.98 0.64 0.82; Cl -0.50 -1.59 1.58; Cl 1.57 -1.67 -1.16; Cl 0.01 1.31 -1.89; Cl -1.39 1.44 1.00; N -0.52 -1.80 -3.63; H -0.24 -2.13 -4.54; H -0.60 -0.80 -3.61; Si 0.00 -2.73 -2.29; N 0.98 -3.89 -3.12; H 1.60 -3.58 -3.85; H 1.41 -4.64 -2.59; N -1.20 -1.16 -1.15; H -1.87 -1.69 -0.61; H -1.68 -0.64 -1.87; N -0.88 -3.79 -1.28; H -0.72 -4.78 -1.41; H -1.12 -3.57 -0.32"}], "lowest_complexes_found": [{"what": "the products' complex", "enthalpy_over_the_free_reactants_at_298_K_kJ_mol": {"ωB97M-V": -143.1, "PW6B95-D3(BJ)": -136.3, "PBE0-D3(BJ)": -139.4, "r²SCAN-D4": -130.3, "range": "12.8 kJ/mol, 9% of their mean size", "signs": "agree"}, "entropy_at_298_K_J_mol_K": -178.8, "parting": ["Mo–Cl 4.15 Å, order 0.00", "Si–N 3.36 Å, order 0.03"], "forming": ["Mo–N 1.90 Å, order 1.38", "Si–Cl 2.05 Å, order 1.15"], "other_bonds_between_the_two": ["Mo–N 2.29 Å, order 0.47"], "charge_on_the_first_reactants_atoms_e": -0.28, "spin_on_them": 1.03}, {"what": "the reactants' complex", "enthalpy_over_the_free_reactants_at_298_K_kJ_mol": {"ωB97M-V": -112.7, "PW6B95-D3(BJ)": -114.6, "PBE0-D3(BJ)": -113.7, "r²SCAN-D4": -109.0, "range": "5.6 kJ/mol, 5% of their mean size", "signs": "agree"}, "entropy_at_298_K_J_mol_K": -179.4, "parting": ["Mo–Cl 2.30 Å, order 1.08", "Si–N 1.81 Å, order 0.84"], "forming": ["Mo–N 2.27 Å, order 0.51", "Si–Cl 3.36 Å, order 0.05"], "charge_on_the_first_reactants_atoms_e": -0.17, "spin_on_them": 1.0}]}], "rates": {"°C": [100, 200, 300, 400], "log10_rate_constant_cm3_per_molecule_and_s": {"ωB97M-V": [-15.8, -15.8, -15.9, -15.9], "PW6B95-D3(BJ)": [-15.7, -15.8, -15.9, -15.9], "PBE0-D3(BJ)": [-15.8, -15.9, -15.9, -15.9], "r²SCAN-D4": [-16.9, -16.7, -16.6, -16.5], "range": [1.2, 0.9, 0.7, 0.6]}, "ωB97M-V_log10_chance_per_collision": [-6.2, -6.3, -6.4, -6.4], "ωB97M-V_limited_at_300_°C_by": "a saddle", "ωB97M-V_tunnelling_factor_at_the_highest_saddle": [1.0, 1.0, 1.0, 1.0]}, "doubts": ["Some of these results are doubtful; see the notes after them."], "notes_on_the_results": {"doubts": ["DFT didn't confirm the potential's lowest saddle for a stage of the doublet path, so the one given is from its next, which was up to 39 kJ/mol higher.", "Its highest saddle lies below the free reactants in electronic energy, where transition-state theory overstates the rate. No barrier was sought on the way into the complex before it."]}, "run_times": ["search over shapes, conformers and spins, with the learned potential OrbMol-v2, 4 runs (6 to 13 atoms): 19 to 44 s each on 4 vCPUs (AMD EPYC, Intel Xeon).", "ωB97X-D3(BJ) relaxations and vibrations, and single points in four functionals, in PySCF, 2 runs (6 to 8 atoms): 1,621 to 1,923 s each on 16 vCPUs (AMD EPYC).", "ωB97X-D3(BJ) relaxations and vibrations, and single points in four functionals, in PySCF, 2 runs (11 to 13 atoms): 249 to 255 s each on 8 vCPUs (AMD EPYC).", "search for a reaction's path, with the learned potential OrbMol-v2, 2 runs (19 atoms): 434 to 922 s each on 16 vCPUs (AMD EPYC, Intel Xeon).", "ωB97X-D3(BJ) saddle search and vibrations, and single points in four functionals, in PySCF (19 atoms): 29,592 s on 32 vCPUs (AMD EPYC).", "ωB97X-D3(BJ) relaxation of a complex, its vibrations, and single points in four functionals, in PySCF, 2 runs (19 atoms): 4,068 to 4,355 s each on 32 vCPUs (AMD EPYC).", "CCSD(T) in a triple-zeta basis, and MP2 in that and a quadruple-zeta one, in PySCF, 2 runs (6 to 8 atoms): 2,445 to 5,828 s each on 16 vCPUs (AMD EPYC).", "CCSD(T) in a triple-zeta basis, and MP2 in that and a quadruple-zeta one, in PySCF, 2 runs (11 to 13 atoms): 298 to 657 s each on 8 vCPUs (AMD EPYC)."]}